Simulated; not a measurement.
{"material": "perovskite SrTiO₃ with 3 Zr for Ti in 8 formula units, with its cations in a quasi-random order, stress-free", "wanted": "its energy against competing phases", "series": ["perovskite SrTiO₃ with n times 1 Zr for Ti, with its cations in a quasi-random order, stress-free: the share changes", "perovskite SrTiO₃ with 3 M for Ti in 8 formula units, with its cations in a quasi-random order, stress-free: M changes", "perovskite ATiO₃ with 3 Zr for Ti in 8 formula units, with its cations in a quasi-random order, stress-free: A changes"], "method": "Plane-wave PAW DFT in VASP 6.6.1 (a patched build, r10), at 0 K and without spin, in a neutral periodic cell, Sr₈Ti₅Zr₃O₂₄. It has a cutoff of 600 eV, mostly the GW potentials, a correction for Pulay stress, and 8 k-points, moved a quarter of a step off Γ. Its cations' order is the one in that cell whose pair correlations are nearest to a random alloy's. The learned potential PET-MAD searched for distortions from 34 shaken starts, and PBEsol relaxed its lowest 3 minima and went on from the lowest. As the cell repeats, its added Zr atoms form endless sheets of sites under 4 Å apart. Each functional relaxed the atoms and the lattice itself, and went on downhill wherever a vibration at Γ was unstable, alone or with a strain, whose stiffness was taken from the learned potential. So only distortions with this cell's period were tried. Each other phase has its own search and relaxations, in a cell and on a k-mesh of its own. HSE06's energies are for the r²SCAN+rVV10 structures, as PBEsol's on a fine k-mesh plus the hybrid's change from it on a coarse one.", "definitions": "A formula unit is that of the undoped host, SrTiO₃, with its share of any added or missing atoms. Energies have no zero-point or thermal part, and no surfaces. A cell's framework is the bonds of the cations on Ti's sites, up to 1.3 times each one's mean length. The cell counts as its phase while it keeps most of the ideal framework's bonds, gains few others, and keeps roughly its shape, so it may be tilted, distorted, or rebuilt around a dopant. Coordinations are Hoppe's effective ones. Other compounds of these elements, which weren't tried, may lie lower.", "known_errors": ["These energies have no check against measurements for such oxides.", "In four cases, finer k-meshes moved these energies by up to 1.5 meV per formula unit (6% of that difference), and HSE06's by up to 4 meV (1% of that one).", "A doped cell is one arrangement, and not an average over them. So the arrangement, and the cell's shape, can decide the sign of a change, and of a trend with the share.", "The learned potential slightly favours polar forms. Of the first 135 cells that were searched again from another seed, two ended lower, by 1 and 4 meV per formula unit. "], "a_formula_unit_could_split_into": {"perovskite SrTiO₃": 0.625, "perovskite SrZrO₃": 0.375}, "its energy over the compounds into which it could split, in meV per formula unit": {"r²SCAN+rVV10": 79.3, "PBEsol": 72.2, "LDA": 82.3, "HSE06": 77.1, "methods_agree_on_the_sign": "yes"}, "each_phase_in_r²SCAN+rVV10": {"perovskite": {"space_group": "P1", "a_b_c_A": [3.972, 3.973, 3.995], "volume_per_formula_unit_A3": 63.03, "mean_bond_A_and_coordination": {"Sr": [2.718, 9.9], "Zr": [2.072, 6.0], "Ti": [1.952, 5.6]}, "framework's_bonds": {"ideal": 48, "lost": 0, "new": 0}, "largest_shift_from_an_ideal_site_A": 0.51, "HSE06_gap_eV": 3.95}, "perovskite SrTiO₃": {"space_group": "Cc", "a_b_c_A": [3.899, 3.899, 3.894], "volume_per_formula_unit_A3": 59.2, "mean_bond_A_and_coordination": {"Sr": [2.743, 11.7], "Ti": [1.949, 5.9]}, "framework's_bonds": {"ideal": 24, "lost": 0, "new": 0}, "largest_shift_from_an_ideal_site_A": 0.13, "HSE06_gap_eV": 3.49}, "perovskite SrZrO₃": {"space_group": "Pnma", "a_b_c_A": [4.103, 4.103, 4.095], "volume_per_formula_unit_A3": 68.93, "mean_bond_A_and_coordination": {"Sr": [2.671, 7.8], "Zr": [2.097, 6.0]}, "framework's_bonds": {"ideal": 24, "lost": 0, "new": 0}, "largest_shift_from_an_ideal_site_A": 0.45, "HSE06_gap_eV": 5.35}}, "run_times": ["a search with the learned potential PET-MAD, 3 runs (20 to 40 atoms): 70 to 291 s each on 16 vCPUs (AMD EPYC).", "PBEsol relaxation in VASP, 4 runs (40 atoms): 350 to 649 s each on 32 vCPUs (AMD EPYC).", "PBEsol forces on displaced atoms in VASP, 13 runs (40 atoms): 1,130 to 3,682 s each on 32 vCPUs (AMD EPYC, Intel Xeon).", "r²SCAN+rVV10 relaxation in VASP, 2 runs (40 atoms): 716 to 1,397 s each on 32 vCPUs (AMD EPYC).", "PBEsol permittivity and Born charges by perturbation theory in VASP, 2 runs (40 atoms): 1,374 to 1,558 s each on 32 vCPUs (AMD EPYC).", "r²SCAN+rVV10 forces on displaced atoms in VASP, 9 runs (40 atoms): 856 to 1,734 s each on 32 vCPUs (AMD EPYC, Intel Xeon).", "r²SCAN+rVV10 relaxation under constant forces in VASP, 7 runs (40 atoms): 930 to 1,809 s each on 32 vCPUs (AMD EPYC, Intel Xeon).", "r²SCAN+rVV10 levels on a fine mesh in VASP (40 atoms): 823 s on 32 vCPUs (AMD EPYC).", "PBEsol relaxation under constant forces in VASP, 3 runs (40 atoms): 416 to 1,273 s each on 32 vCPUs (AMD EPYC).", "PBEsol levels on a fine mesh in VASP, 2 runs (40 atoms): 725 to 803 s each on 32 vCPUs (AMD EPYC).", "LDA relaxation in VASP (40 atoms): 696 s on 32 vCPUs (AMD EPYC).", "LDA forces on displaced atoms in VASP, 3 runs (40 atoms): 973 to 2,079 s each on 32 vCPUs (AMD EPYC, Intel Xeon).", "LDA permittivity and Born charges by perturbation theory in VASP (40 atoms): 1,315 s on 32 vCPUs (AMD EPYC).", "LDA relaxation under constant forces in VASP, 2 runs (40 atoms): 408 to 948 s each on 32 vCPUs (AMD EPYC).", "LDA levels on a fine mesh in VASP (40 atoms): 886 s on 32 vCPUs (AMD EPYC).", "HSE06 single point in VASP, 3 runs (20 to 40 atoms): 371 to 820 s each on 32 vCPUs (AMD EPYC).", "dielectric-dependent hybrid single point in VASP (40 atoms): 1,069 s on 32 vCPUs (AMD EPYC).", "PBEsol relaxation in VASP, 4 runs (20 atoms): 110 to 316 s each on 16 vCPUs (AMD EPYC).", "PBEsol forces on displaced atoms in VASP, 4 runs (20 atoms): 511 to 1,289 s each on 16 vCPUs (AMD EPYC, Intel Xeon).", "r²SCAN+rVV10 relaxation in VASP, 3 runs (20 atoms): 293 to 1,237 s each on 16 vCPUs (AMD EPYC).", "PBEsol permittivity and Born charges by perturbation theory in VASP, 2 runs (20 atoms): 721 to 1,308 s each on 16 vCPUs (AMD EPYC).", "r²SCAN+rVV10 forces on displaced atoms in VASP, 5 runs (20 atoms): 593 to 840 s each on 16 vCPUs (AMD EPYC, Intel Xeon).", "LDA relaxation in VASP, 2 runs (20 atoms): 265 to 856 s each on 16 vCPUs (AMD EPYC).", "LDA forces on displaced atoms in VASP, 4 runs (20 atoms): 135 to 689 s each on 16 vCPUs (AMD EPYC).", "PBEsol levels on a fine mesh in VASP, 2 runs (20 atoms): 176 to 223 s each on 16 vCPUs (AMD EPYC)."]}